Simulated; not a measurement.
{"step": "cyclo[CH(SiH2)CHCHCHCH]* → (Cp)* + SiH2*", "abbreviations": {"Cp": "cyclopentadienyl, C5H5"}, "face": "CoSi(100)", "method": "r²SCAN+rVV10 single points in two plane-wave PAW programs, our DFT code and VASP 6.6.1 (at 600 eV, mostly on its GW or hard potentials, with real-space projectors and from a rough start in RPBE), on a saddle and the minima on its two sides, as rev-vdW-DF2 made them from a learned potential's path. They share the slab of 96 atoms, the k-mesh and the smearing. Both values are without spin, so that they can be compared. rev-vdW-DF2 found no moment at the saddle, though r²SCAN may have a lower, magnetic state. The minima needn't be the lowest states of the reactants and products, and a star marks what is adsorbed. This tests the programs, and says nothing of the functional's own error.", "bonded": {"before": "Si to 2 Co and 2 Si; H to 1 Co; C to 1 Co (×2)", "top": "Si to 2 Co and 2 Si; H to 1 Co; C to 1 Co (×2); C to 1 Si", "after": "Si to 3 Co and 1 Si; H to 1 Co; C to 1 Co (×2); C to 1 Si"}, "top_above_the_minimum_before_it_eV": {"our DFT code": 0.568, "VASP": 0.567, "difference": "0.001 eV, 0.2% of their mean size"}, "top_above_the_minimum_after_it_eV": {"our DFT code": 0.237, "VASP": 0.239, "difference": "0.002 eV, 0.8% of their mean size"}, "run_times": ["r²SCAN+rVV10 single point on a slab in our DFT code, with a search for lower electronic states, 3 runs (109 atoms): 217 to 305 s each on 16 vCPUs (AMD EPYC, Intel Xeon)."]}